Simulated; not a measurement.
{"material": "P-3m1 CaCd₂Sb₂(0001) on R-3c FeBO₃(0001)", "family": "junctions of semiconductors and insulators", "design": {"substrate": "FeBO3", "film": "CaCd2Sb2", "fit": 1}, "method": "One abrupt interface between two stoichiometric slabs in vacuum, at 0 K, with the film strained to the substrate. Indices are on the axes of each space group's standard setting. Each crystal was relaxed beforehand in r²SCAN+rVV10 in VASP. The learned potential PET-MAD ranked its faces and endings, and with D3 chose the arrangement, and but for magnetic metals and some other magnets set the film's thinning and inner displacements and each slab's far face, which DFT holds as they are. r²SCAN+rVV10 in our DFT code (PAW, 480 eV, dipole correction) relaxed up to 6 Å on each side of the interface, and the same atoms of each slab alone, for up to three pairs of endings. The values are those of the pair with the highest work of separation less the cost of its two cuts, which is the potential's less what the bare slabs gain in DFT. Band edges are those of the unstrained bulk crystals in HSE06, plus any spin–orbit shift from r²SCAN in VASP, lined up by the atoms' potentials in each slab's middle, and followed to the interface along any field there.", "check_against_measurements": {"summary": "The valence offsets were compared with published measurements on 103 pairs, whatever face was measured, and the conduction offsets on 40, many of them derived from measured gaps. They were 0.91 and 0.93 eV off (root mean square). Half of the valence offsets were within 0.38 eV, but 19 missed by over 1 eV, and the worst by 3.9 eV. Sorted afterwards, those with a face that is said to be made neutral by a partly filled plane, or with a warning of a field, did no better than predicting no change, and those with a gap of over 6 eV were about 1.2 eV off. The work and the dipole are unchecked. About a fifth of the library was added after this comparison: most of its magnets, ordered alloys and semimetals, every crystal of over 24 atoms, and those with Pr, Nd or a noble gas.", "properties": {"valence offset": {"bar": "missed, with a mean error in a change of 0.92 eV, against a bar of 0.35 and 1.76 for predicting no change", "least_change_taken_as_resolved": "0.95 eV"}, "conduction offset": {"bar": "missed, with a mean error in a change of 0.70 eV, against a bar of 0.35 and 1.42 for predicting no change", "least_change_taken_as_resolved": "0.95 eV"}}}, "known_limit": "Our DFT code often warns that a k-mesh, which is shifted off Γ, lacks the crystal's symmetry. For 107 bulk crystals with that warning, the HSE06 gaps were within 0.1 eV of VASP's. Its effect on the slabs is untested.", "warnings": ["HSE06 can miss a magnet's gap by over 1 eV. It makes those of iron(III)'s and chromium(III)'s oxides too wide, and those of manganese(II)'s compounds too narrow.", "Nothing tests how far the two crystals would react in time, or whether this interface could be grown. Other faces, endings or oxygen contents can give very different values."], "caution": "Some of these results are doubtful; see the notes after them.", "substrate": {"formula": "FeBO3", "space_group": "R-3c", "lattice_lengths_A": [4.614, 4.614, 14.378], "face": "(0001)", "cells_in_the_ending": 2, "outer_planes_before_relaxing": "BO₃, Fe₂ at 1.2 Å, B₂O₆ at 2.4 Å", "on_the_relaxed_bare_face": "each element's outermost atom lies at a depth of 0.0 Å for B, 0.0 Å for O and 1.1 Å for Fe", "space_group_note": "The group is that without the spins. The cell was relaxed in a magnetic order of lower symmetry.", "hse06_gap_eV": 3.73, "r2scan_rvv10_gap_without_spin_orbit_coupling_eV": 1.78, "spin_orbit_coupling_included": false, "bare_ionisation_energy_eV": 9.03, "bare_electron_affinity_eV": 5.3}, "film": {"formula": "CaCd2Sb2", "space_group": "P-3m1", "lattice_lengths_A": [4.666, 4.666, 7.579], "face": "(0001)", "cells_in_the_ending": 1, "outer_planes_before_relaxing": "Cd, Sb at 1.0 Å, Ca at 2.8 Å", "on_the_relaxed_bare_face": "each element's outermost atom lies at a depth of 0.0 Å for Cd, 0.6 Å for Sb and 2.5 Å for Ca", "note": "The lattice lengths are the unstrained crystal's, and the bare levels the strained film's.", "hse06_gap_eV": 0.58, "r2scan_rvv10_gap_without_spin_orbit_coupling_eV": 0.54, "spin_orbit_coupling_included": true, "bare_ionisation_energy_eV": 3.91, "bare_electron_affinity_eV": 3.33}, "fit": "2 cells of CaCd₂Sb₂(0001) on 2 of FeBO₃(0001), with [11-20] along [11-20], in 36.9 Å² and 110 atoms; the film is strained by −1.1% and −1.1% in the plane and +0.9% along its normal", "values": {"valence_offset_eV": 3.1, "conduction_offset_eV": -0.05, "work_of_separation_J_per_m2": 0.84, "shortest_distance_across_A": 2.3, "interface_dipole_eV": -2.02, "alignment": "between types I and II, as the two conduction edges are nearly level"}, "standard_errors": {"valence_offset_eV": 0.2, "conduction_offset_eV": 0.2, "interface_dipole_eV": 0.2}, "definitions": {"valence_offset_eV": "The film's valence edge less the substrate's.", "conduction_offset_eV": "The film's conduction edge less the substrate's.", "work_of_separation_J_per_m2": "The energy to part the interface into two relaxed slabs, with the film still strained.", "shortest_distance_across_A": "The shortest distance between an atom of the substrate and one of the film.", "interface_dipole_eV": "How far joining raises the film's levels against the substrate's, from where a common vacuum level puts them.", "standard_errors": "Rough allowances for tied endings, a field in a slab, charge in r²SCAN's bands or a semimetal's gap on the k-mesh. They aren't statistical, and leave out the method's own error."}, "search": ["the learned potential PET-MAD, with D3's dispersion, relaxed 32 placings, and has a work of separation of 0.84 J/m² for this one", "FeBO₃(0001) is made neutral by a partly filled outer plane, and ends, before relaxing and in 2 cells of its face, in BO₃, Fe₂ at 1.2 Å, B₂O₆ at 2.4 Å", "CaCd₂Sb₂ ends, before relaxing and in one cell of its face, in Cd, Sb at 1.0 Å, Ca at 2.8 Å", "the potential has no spin, and was given Ga in place of Fe"], "other_endings": [], "bonding": "shortest distance across 2.30 Å (Cd–O, the film's atom first); contacts within 1.17 times their covalent radii and 0.7 Å of both atoms' shortest: Cd–O 5.4 per nm² at 2.30–2.34 Å", "magnetism": ["bulk FeBO₃ is antiferromagnetic, with 4.1 µB on Fe, which came lowest from 6 collinear starts in VASP's r²SCAN before it was relaxed, by 56 meV for each magnetic atom; longer and non-collinear orders weren't tried, and the real crystal's may differ", "in our DFT code's spheres, which differ from VASP's, its magnetic atoms nearest the interface have 3.4 to 3.8 µB on Fe, against 3.6 µB on Fe at the bare face; inside the slab they have 3.9 µB on Fe", "FeBO₃'s cells are counted as magnetic ones, and its slab's moments needn't cancel", "with spins started as in the bulk, the joined cell has 0.4 µB, and its parts 0.0"], "moments_of_the_structures_atoms_bohr_magnetons": [0.01, 0.23, 0.17, 0.19, 3.54, 3.61, 0.0, 0.04, 0.03, 0.03, 0.0, -0.06, 0.01, -0.04, -3.85, -3.84, -0.0, 0.02, 0.0, 0.01, 0.0, -0.0, -0.01, 0.0, 3.9, 3.89, 0.0, -0.0, -0.0, -0.0, -0.0, -0.0, 0.0, -0.0, -3.93, -3.93, -0.0, 0.0, 0.0, 0.0, -0.0, 0.0, 0.0, 0.0, 3.92, 3.92, -0.0, -0.0, -0.0, -0.0, 0.0, -0.0, -0.0, -0.0, -3.91, -3.91, -0.0, 0.01, -0.0, 0.01, 0.0, -0.0, 0.0, -0.01, 3.88, 3.83, -0.0, -0.04, 0.01, -0.01, -0.0, -0.01, -0.01, -0.01, -3.76, -3.44, -0.1, -0.12, -0.01, -0.12, 0.0, 0.0, 0.0, 0.0, 0.0, 0.0, 0.0, -0.0, 0.0, -0.0, -0.0, 0.0, -0.0, -0.01, -0.0, 0.0, 0.0, 0.0, 0.0, 0.0, -0.0, 0.0, -0.0, 0.0, -0.0, 0.0, 0.0, -0.0, -0.01, -0.0], "structure": {"cell_A": [[-2.307, 3.996, 0.0], [-6.921, -3.996, 0.0], [0.0, 0.0, 56.0]], "symbols": "B O O O Fe Fe B O O O B O O O Fe Fe B O O O B O O O Fe Fe B O O O B O O O Fe Fe B O O O B O O O Fe Fe B O O O B O O O Fe Fe B O O O B O O O Fe Fe B O O O B O O O Fe Fe O O B O Cd Sb Ca Sb Cd Cd Sb Ca Sb Cd Cd Sb Ca Sb Cd Cd Sb Ca Sb Cd Cd Sb Ca Sb Cd Cd Sb Ca Sb Cd", "substrate_atoms": 80, "positions_from_the_learned_potential_A": [[-2.38, 3.88, 7.23], [-1.47, -0.33, 7.22], [-6.41, -2.88, 7.24], [-8.52, -1.22, 7.29], [-2.19, -1.2, 8.6], [-7.07, -1.56, 8.31], [-4.64, -2.64, 9.34], [-3.1, 0.2, 9.5], [-5.55, 1.36, 9.22], [-2.97, 2.54, 9.7], [-2.32, 1.34, 9.62], [-7.57, 0.16, 9.56], [-0.96, 1.27, 9.65], [-5.32, -1.42, 9.34], [-4.68, -0.03, 10.65], [-9.15, 0.02, 10.75], [-6.91, -1.32, 11.89], [-1.63, -0.14, 11.89], [-8.28, -1.32, 11.91], [-3.96, 1.45, 11.86], [-2.32, -1.34, 11.87], [-6.22, -0.13, 11.85], [-3.71, -1.36, 11.79], [-6.21, -2.51, 11.88], [-2.31, 1.33, 13.03], [-4.61, -2.66, 13.03], [-4.61, 0.0, 14.23], [-3.0, 2.8, 14.23], [-3.24, 0.0, 14.23], [-7.61, -2.8, 14.23], [-6.92, -4.0, 14.23], [-5.3, -1.19, 14.23], [-7.85, 0.0, 14.23], [-5.3, 1.19, 14.23], [-2.31, -1.33, 15.43], [-6.92, -1.33, 15.43], [-4.61, -2.66, 16.63], [-1.62, 2.53, 16.63], [-5.99, -2.66, 16.63], [-1.62, 0.14, 16.63], [-2.31, 1.33, 16.63], [-3.92, -1.47, 16.63], [-3.69, 1.33, 16.63], [-6.23, 0.14, 16.63], [-6.92, -4.0, 17.83], [-4.61, 0.0, 17.83], [-2.31, -1.33, 19.02], [-7.61, -2.53, 19.02], [-3.24, 2.66, 19.02], [-7.61, -0.14, 19.02], [-6.92, -1.33, 19.02], [-5.3, 1.47, 19.02], [-5.54, -1.33, 19.02], [-3.0, -0.14, 19.02], [-2.31, 1.33, 20.22], [-4.61, -2.66, 20.22], [-4.6, 0.0, 21.4], [-6.24, -2.81, 21.39], [-5.98, 0.01, 21.41], [-1.65, 2.79, 21.41], [-0.01, 0.0, 21.38], [-3.89, 1.19, 21.49], [-1.39, 0.02, 21.45], [-3.9, -1.19, 21.45], [-6.97, -1.36, 22.46], [-4.56, 2.69, 22.55], [-2.34, 1.39, 23.95], [-7.53, 0.15, 23.65], [-0.97, 1.34, 23.76], [-5.36, -1.49, 23.64], [-4.61, -2.63, 23.66], [-3.02, 0.18, 24.09], [-5.55, 1.47, 23.79], [-3.04, 2.58, 23.9], [-9.05, 0.08, 24.83], [-4.79, -0.01, 24.66], [-5.88, -0.24, 26.08], [-6.41, -2.58, 26.1], [-6.87, -1.29, 26.08], [-8.21, -1.08, 26.04], [-6.94, -1.09, 48.78], [-6.94, -3.76, 48.19], [-4.64, -2.43, 46.22], [-6.94, -1.1, 44.43], [-6.94, -3.76, 43.39], [-6.95, -1.09, 41.44], [-6.95, -3.76, 40.4], [-4.64, -2.43, 38.59], [-6.94, -1.1, 36.78], [-6.94, -3.76, 35.74], [-6.95, -1.09, 33.79], [-6.95, -3.75, 32.79], [-4.54, -2.39, 30.92], [-6.97, -1.15, 29.45], [-6.76, -3.74, 28.16], [-2.33, -1.09, 48.78], [-4.64, 0.24, 48.19], [-2.33, 1.56, 46.22], [-2.33, -1.1, 44.43], [-4.64, 0.23, 43.39], [-2.33, -1.09, 41.44], [-4.64, 0.24, 40.4], [-2.33, 1.57, 38.59], [-2.33, -1.1, 36.78], [-4.64, 0.23, 35.74], [-2.33, -1.09, 33.79], [-4.64, 0.23, 32.81], [-2.44, 1.54, 30.87], [-2.31, -1.03, 28.86], [-4.78, 0.21, 28.36]], "relaxed_positions_A": [[-2.38, 3.88, 7.23], [-1.47, -0.33, 7.22], [-6.41, -2.88, 7.24], [-8.52, -1.22, 7.29], [-2.19, -1.2, 8.6], [-7.07, -1.56, 8.31], [-4.64, -2.64, 9.34], [-3.1, 0.2, 9.5], [-5.55, 1.36, 9.22], [-2.97, 2.54, 9.7], [-2.32, 1.34, 9.62], [-7.57, 0.16, 9.56], [-0.96, 1.27, 9.65], [-5.32, -1.42, 9.34], [-4.68, -0.03, 10.65], [-9.15, 0.02, 10.75], [-6.91, -1.32, 11.89], [-1.63, -0.14, 11.89], [-8.28, -1.32, 11.91], [-3.96, 1.45, 11.86], [-2.32, -1.34, 11.87], [-6.22, -0.13, 11.85], [-3.71, -1.36, 11.79], [-6.21, -2.51, 11.88], [-2.31, 1.33, 13.03], [-4.61, -2.66, 13.03], [-4.61, 0.0, 14.23], [-3.0, 2.8, 14.23], [-3.24, 0.0, 14.23], [-7.61, -2.8, 14.23], [-6.92, -4.0, 14.23], [-5.3, -1.19, 14.23], [-7.85, 0.0, 14.23], [-5.3, 1.19, 14.23], [-2.31, -1.33, 15.43], [-6.92, -1.33, 15.43], [-4.61, -2.66, 16.63], [-1.62, 2.53, 16.63], [-5.99, -2.66, 16.63], [-1.62, 0.14, 16.63], [-2.31, 1.33, 16.63], [-3.92, -1.47, 16.63], [-3.69, 1.33, 16.63], [-6.23, 0.14, 16.63], [-6.92, -4.0, 17.83], [-4.61, 0.0, 17.83], [-2.31, -1.33, 19.02], [-7.61, -2.53, 19.02], [-3.24, 2.66, 19.02], [-7.61, -0.14, 19.02], [-6.92, -1.33, 19.02], [-5.3, 1.47, 19.02], [-5.54, -1.33, 19.02], [-3.0, -0.14, 19.02], [-2.31, 1.33, 20.22], [-4.61, -2.66, 20.22], [-4.6, 0.01, 21.43], [-6.24, -2.81, 21.39], [-5.98, 0.02, 21.42], [-1.64, 2.81, 21.41], [-0.01, 0.0, 21.4], [-3.9, 1.19, 21.48], [-1.38, 0.02, 21.43], [-3.92, -1.18, 21.43], [-6.94, -1.36, 22.55], [-4.58, 2.72, 22.65], [-2.3, 1.37, 23.95], [-7.53, 0.15, 23.74], [-0.93, 1.36, 23.82], [-5.35, -1.49, 23.73], [-4.6, -2.63, 23.75], [-2.96, 0.16, 24.05], [-5.55, 1.46, 23.86], [-3.01, 2.55, 23.95], [-9.06, 0.05, 24.92], [-4.71, -0.02, 24.82], [-5.91, -0.28, 26.24], [-6.46, -2.6, 26.25], [-6.89, -1.29, 26.24], [-8.23, -1.07, 26.22], [-6.96, -1.11, 48.82], [-6.96, -3.77, 48.23], [-4.66, -2.45, 46.26], [-6.96, -1.11, 44.47], [-6.96, -3.78, 43.43], [-6.96, -1.11, 41.48], [-6.96, -3.78, 40.44], [-4.65, -2.45, 38.63], [-6.96, -1.11, 36.82], [-6.96, -3.78, 35.78], [-6.96, -1.11, 33.83], [-6.96, -3.77, 32.82], [-4.53, -2.38, 30.96], [-6.97, -1.16, 29.56], [-6.75, -3.79, 28.19], [-2.35, -1.11, 48.82], [-4.65, 0.22, 48.23], [-2.35, 1.55, 46.26], [-2.35, -1.11, 44.47], [-4.65, 0.22, 43.43], [-2.35, -1.11, 41.48], [-4.66, 0.22, 40.44], [-2.35, 1.55, 38.63], [-2.35, -1.11, 36.82], [-4.65, 0.22, 35.78], [-2.35, -1.11, 33.83], [-4.65, 0.22, 32.85], [-2.48, 1.51, 30.87], [-2.34, -1.05, 28.82], [-4.84, 0.18, 28.27]], "largest_force_eV_per_A": 0.047}, "notes_on_the_results": {"warnings": ["Alone, the slab of FeBO₃ has states deep in its gap, as a face that isn't fully reconstructed does. Its bare levels, the dipole and the work may therefore be far from a real surface's, and so may the line-up where the crystals hardly bond.", "The slab of CaCd₂Sb₂ carries a field, by which its levels are put 0.13 eV higher at the interface than in its middle. The values are less sure for that.", "In r²SCAN's narrower gaps the two crystals' bands overlap, so charge that passes between them may make the offsets too small."]}, "run_times": ["structure search with the learned potential PET-MAD and D3 (110 atoms): 443 s on 16 vCPUs (AMD EPYC).", "r²SCAN+rVV10 potentials and edges of a bulk crystal in our DFT code, 2 runs (5 to 10 atoms): 4 to 12 s each on 16 vCPUs (AMD EPYC).", "HSE06 band edges of a bulk crystal in our DFT code, 2 runs (5 to 10 atoms): 7 to 19 s each on 16 vCPUs (AMD EPYC).", "r²SCAN+rVV10 relaxation of a slab in our DFT code, 3 runs (30 to 110 atoms): 35 to 852 s each on 16 vCPUs (AMD EPYC).", "r²SCAN+rVV10 single point of a slab in our DFT code, 3 runs (30 to 110 atoms): 30 to 773 s each on 16 vCPUs (AMD EPYC, Intel Xeon)."]}